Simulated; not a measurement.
{"series": "Defects on a site of O in θ-Al2O3, at the charge +1", "what_changes": "the guest", "about": "These values are gathered from the members' own records, and the series may have further members that aren't given here. A pair of members is compared in the methods that have both. The methods disagree on it if two put it in opposite orders, each by more than any stated margin, and it's otherwise too close to tell if one is within that margin. Signs are counted likewise. A percentage is null where the mean size is within the margin. Agreement between methods doesn't show that they're right.", "quantities": [{"quantity": "the relaxation volume with the Fermi level tied to the conduction band's edge, in Å³", "methods_and_checks": ["Plane-wave PAW DFT, from supercells' stresses, with each method on its own lattice. Against measurements, and as a share of their mean size, HSE06 missed the volumes of 12 dopants in Si, Ge, GaAs and diamond by 20% on average, the pressure shifts of 16 levels in Si, Ge, GaAs and InP by 19%, and the traceless dipoles of 6 defects in Si and diamond by 26%, with every clear sign right. Most of those levels' shifts are largely the band's own. No other host was checked, and so no oxide or nitride."], "members": [{"member": "F on a site of O", "HSE06": 8.8, "DD-r²SCAN": 8.5, "r²SCAN": 8.5}, {"member": "N on a site of O", "HSE06": 11.2, "DD-r²SCAN": 11.1, "r²SCAN": 11.1}], "agreement": {"margin": 0.7, "all methods": {"on_each_member's_sign": {"agree": 2, "disagree": 0}, "on_each_pair's_order": {"agree": 1, "disagree": 0}}, "DD-r²SCAN against HSE06": {"on_each_member's_sign": {"agree": 2, "disagree": 0}, "on_each_pair's_order": {"agree": 1, "disagree": 0}, "mean_difference": -0.2, "mean_absolute_difference_as_percent_of_the_mean_size": 2.0, "mean_absolute_difference_in_changes_between_members_as_percent_of_their_mean_size": 8.3}, "r²SCAN against HSE06": {"on_each_member's_sign": {"agree": 2, "disagree": 0}, "on_each_pair's_order": {"agree": 1, "disagree": 0}, "mean_difference": -0.2, "mean_absolute_difference_as_percent_of_the_mean_size": 2.0, "mean_absolute_difference_in_changes_between_members_as_percent_of_their_mean_size": 8.3}}}]}